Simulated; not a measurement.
{"property": "nucleation of a metal on a surface: a small cluster, flat against heaped", "metal": "Ru", "atoms": 6, "substrate": "Rh(111)", "series": ["Ru clusters on Rh(111), by the number of atoms", "Clusters of 6 atoms on Rh(111), by the metal", "Clusters of 6 Ru atoms, by the substrate"], "slab": "The slab was cut from the bulk crystal, and its lowest 32 atoms are held. Its cell has 64 atoms.", "method": "Plane-wave PAW DFT, with a dipole correction, a 3×3 k-mesh and 0.15 eV of Gaussian smearing, from which the energies are extrapolated to none. PBEsol (cutoff 420 eV) chose the structures. r²SCAN+rVV10 (450 eV) and RPBE (420 eV) relaxed those again wherever they give a value, with no wider search. Each of these has its own lattice constant. In the DFT code each final energy had a search for lower electronic states with collinear spins, which doesn't try every magnetic order. There is no spin–orbit, zero-point or thermal term, and no vibrations were calculated. The free atom is in each method's lowest state, which needn't be the real atom's.", "search": "The learned potentials PET-MAD-S v1.6.0 and PET-OMat-S v1.0.0 (with D3) relaxed 220 random, grown and altered starts, and any that split or came within 4.3 Å of its periodic image was dropped. PBEsol at 420 eV on a 2×2 k-mesh shifted off Γ began to relax 18 of their low structures, and went on with 5, of which 3 had the full settings. A potential also chose some of the relaxations' steps, but every structure here ends on DFT's own forces (at most 0.06 eV/Å, or 0.08 in the other relaxed methods).", "definitions": "A cluster is heaped if an atom sits on top of others, or stands over 1.2 Å above one and clearly further from the slab, so an upright one counts. Any other is called flat, and can be tilted, puckered or even three-dimensional. Either may be a saddle. One under which a bond of the slab has parted counts apart, as reacted. Reactions, alloying and defects weren't searched for. But for their difference, the energies are of the lower of flat and heaped, and a positive binding is a gain.", "known_errors": "This method missed our own marks against measurements. In r²SCAN+rVV10, dimers' binding on metals had a median error of 47% (0.09 eV; always guessing the measured median gives 34%), too strong in 6 of 14, with the right sign in 10 of 11 changes over 0.1 eV. Lone atoms' binding, nearly all on metals, had a median error of 26% (0.53 eV; always guessing the measured median gives 15%), too strong in 21 of 26, with the right sign in 48 of 62 changes over 0.1 eV. Whether the flat cluster of six is the lower gave the observed wetting in 50 of 59 pairs, and wrongly said 'wets' in 9 and 'does not wet' in 0, while guessing that metals alone are wetted gets 50. No nitride, silica or passivated face was among these. A search of twice the effort from another seed, on 25 random pairs of this sort, ended over 0.1 eV lower for 8 of 129 structures and as much higher for 1 (by at most 1.2 eV, or 11% of that one's binding against free atoms). It found 6 forms that the first hadn't, and missed 3. With a denser mesh (and a metal one layer thicker) or a wider sheet, the binding per atom of 12 clusters of four against free atoms moved by at most 0.09 eV (2%). Heaped less flat moved by at most 0.11 eV (10% of its mean size), but for one case whose new search missed the lowest heap, by 2.0 eV.", "doubts": ["Some of these results are doubtful; see the notes after them."], "energies_eV": {"heaped less flat, for the whole cluster (positive if flat is lower)": {"PBEsol": 0.98, "r²SCAN+rVV10": 0.66, "RPBE": 0.75}, "binding per atom, against lone adatoms": {"PBEsol": 1.14, "r²SCAN+rVV10": 0.84, "RPBE": 0.89}, "binding of the last atom, against a lone adatom": {"PBEsol": 1.69, "r²SCAN+rVV10": 1.34, "RPBE": 1.36}, "energy per atom over the bulk metal": {"PBEsol": 1.27, "r²SCAN+rVV10": 1.24, "RPBE": 1.1}, "binding per atom, against free atoms": {"PBEsol": 6.49, "r²SCAN+rVV10": 5.43, "RPBE": 4.87}, "binding against two clusters, of 4 and 2 atoms": {"PBEsol": 1.96, "r²SCAN+rVV10": 1.71, "RPBE": 1.55}, "binding against two clusters, of 3 and 3 atoms": {"PBEsol": 2.1, "r²SCAN+rVV10": 1.93, "RPBE": 1.74}}, "agreement_on_the_sign": {"heaped less flat, for the whole cluster (positive if flat is lower)": "all 3 methods agree", "binding per atom, against lone adatoms": "all 3 methods agree"}, "changes_of_form": ["The methods' values for the heaped cluster are of unlike magnetic states, whose atoms' moments sum to 0.0 μB in PBEsol, 8.9 μB in r²SCAN+rVV10 and 0.8 μB in RPBE."], "structures_in_PBEsol": {"surface_cell_ang": [[10.69, 0.0], [5.35, 9.26]], "flat": {"shape": "planar", "raised_atoms": 0, "distances_between_neighbours_ang": [2.48, 2.48, 2.48, 2.48, 2.48, 2.48, 2.5, 2.5, 2.5], "each_atom's_nearest_in_the_slab_ang": ["Rh 2.51, Rh 2.55, Rh 2.55", "Rh 2.51, Rh 2.55, Rh 2.55", "Rh 2.51, Rh 2.55, Rh 2.55", "Rh 2.51, Rh 2.51, Rh 2.67", "Rh 2.51, Rh 2.51, Rh 2.66", "Rh 2.51, Rh 2.51, Rh 2.66"], "heights_over_the_clean_slab's_highest_atom_but_H_ang": [2.0, 2.0, 2.0, 2.09, 2.09, 2.09], "largest_move_of_a_slab_atom_but_H_ang": 0.1, "bader_charge_e": 0.49, "atoms'_Hirshfeld_moments_muB": [0.0, 0.0, 0.0, 0.0, 0.0, 0.0], "moment_of_the_cell_muB": 0.0, "work_function_eV": 4.39, "binding_within_the_cluster_lifted_off_and_frozen_eV": 20.89, "binding_of_that_frozen_cluster_to_the_slab_eV": 18.08, "distance_to_its_periodic_image_ang": 5.7, "atoms_from_its_middle_ang": ["Ru 1.25 -0.72 -0.04", "Ru -1.25 -0.72 -0.04", "Ru 0.00 1.45 -0.04", "Ru 2.48 1.43 0.04", "Ru 0.00 -2.87 0.04", "Ru -2.48 1.43 0.04"], "nearest_slab_atoms_ang": ["Rh -1.38 -2.37 -1.99", "Rh -2.74 -0.01 -1.99", "Rh 1.36 2.38 -1.99", "Rh 2.74 -0.01 -1.99", "Rh -1.36 2.38 -1.99", "Rh 1.38 -2.37 -1.99", "Rh 0.00 0.00 -2.10", "Rh -4.02 2.32 -1.94", "Rh 0.00 -4.64 -1.94", "Rh 4.02 2.32 -1.94"]}, "heaped": {"shape": "three-dimensional", "raised_atoms": 1, "distances_between_neighbours_ang": [2.34, 2.38, 2.38, 2.42, 2.42, 2.43, 2.43, 2.69, 2.95, 2.95, 3.14, 3.14], "each_atom's_nearest_in_the_slab_ang": ["Rh 2.45, Rh 2.51, Rh 2.53", "Rh 2.44, Rh 2.44, Rh 2.68", "Rh 2.45, Rh 2.51, Rh 2.53", "Rh 2.54, Rh 2.54, Rh 2.74", "Rh 3.50", "Rh 2.54, Rh 2.55, Rh 2.74"], "heights_over_the_clean_slab's_highest_atom_but_H_ang": [1.97, 1.93, 1.97, 2.1, 3.56, 2.1], "largest_move_of_a_slab_atom_but_H_ang": 0.14, "bader_charge_e": 0.6, "atoms'_Hirshfeld_moments_muB": [0.0, 0.0, 0.0, 0.0, 0.0, 0.0], "moment_of_the_cell_muB": 0.0, "work_function_eV": 4.24, "binding_within_the_cluster_lifted_off_and_frozen_eV": 22.63, "binding_of_that_frozen_cluster_to_the_slab_eV": 15.34, "distance_to_its_periodic_image_ang": 6.0, "atoms_from_its_middle_ang": ["Ru -1.34 -1.40 -0.30", "Ru 0.00 1.44 -0.34", "Ru 1.34 -1.40 -0.30", "Ru 2.33 0.81 -0.17", "Ru 0.00 -0.25 1.29", "Ru -2.33 0.81 -0.17"], "nearest_slab_atoms_ang": ["Rh 1.40 1.84 -2.30", "Rh -1.40 1.84 -2.30", "Rh -1.34 -2.95 -2.20", "Rh 1.34 -2.95 -2.20", "Rh 0.00 -0.49 -2.21", "Rh -2.73 -0.59 -2.25", "Rh 2.73 -0.59 -2.25", "Rh 4.01 1.74 -2.13", "Rh -4.01 1.74 -2.13", "Rh 0.00 4.07 -2.23"]}}, "lone_adatom": {"binding_against_the_free_atom_eV": {"PBEsol": 5.36, "r²SCAN+rVV10": 4.59, "RPBE": 3.98}, "in_PBEsol": {"each_atom's_nearest_in_the_slab_ang": ["Rh 2.36, Rh 2.36, Rh 2.37"], "heights_over_the_clean_slab's_highest_atom_but_H_ang": [1.73], "largest_move_of_a_slab_atom_but_H_ang": 0.14, "bader_charge_e": 0.18, "atoms'_Hirshfeld_moments_muB": [1.2], "moment_of_the_cell_muB": 2.0, "work_function_eV": 4.78}}, "free_atom's_unpaired_electrons": {"PBEsol": 4.0, "r²SCAN+rVV10": 4.0, "RPBE": 4.0}, "bulk_metal_cohesive_energy_eV": {"PBEsol": 7.77, "r²SCAN+rVV10": 6.67, "RPBE": 5.98}, "clean_slab_in_PBEsol": {"work_function_eV": 5.29}, "other_runs": "Those of the lone adatom, the clean slab and the other references are in this pair's record of two atoms, and each smaller cluster's in its own.", "notes_on_the_results": {"doubts": ["The clean slab is magnetic in r²SCAN+rVV10, which may be an artefact, and the energies there include whatever of that magnetism the metal quenches."]}, "run_times": ["search for a cluster's structures on the learned potential PET-MAD-S v1.6.0 (70 atoms): 585 s on 8 vCPUs (AMD EPYC).", "search for a cluster's structures on the learned potential PET-OMat-S v1.0.0 (70 atoms): 187 s on 8 vCPUs (Intel Xeon).", "PBEsol points of a first look at a cluster (first steps chosen on PET-MAD-S v1.6.0, corrected to them), in the DFT code, 9 runs (70 atoms): 166 to 427 s each on 8 vCPUs (AMD EPYC, Intel Xeon).", "PBEsol points of a first look at a cluster (first steps chosen on PET-OMat-S v1.0.0, corrected to them), in the DFT code, 9 runs (70 atoms): 130 to 767 s each on 8 vCPUs (AMD EPYC, Intel Xeon).", "PBEsol points that relax a cluster (first steps chosen on PET-MAD-S v1.6.0, corrected to them), in the DFT code (70 atoms): 153 s on 8 vCPUs (AMD EPYC).", "PBEsol points that relax a cluster (first steps chosen on PET-OMat-S v1.0.0, corrected to them), in the DFT code, 2 runs (70 atoms): 321 to 457 s each on 8 vCPUs (AMD EPYC).", "PBEsol points that relax a cluster, with the search for lower states (first steps chosen on PET-OMat-S v1.0.0, corrected to them), in the DFT code, 2 runs (70 atoms): 604 to 870 s each on 16 vCPUs (AMD EPYC, Intel Xeon).", "PBEsol points that relax a cluster, with the search for lower states (first steps chosen on PET-MAD-S v1.6.0, corrected to them), in the DFT code (70 atoms): 753 s on 16 vCPUs (AMD EPYC).", "r²SCAN+rVV10 points that relax a cluster, with the search for lower states (first steps chosen on PET-OMat-S v1.0.0, corrected to them), in the DFT code (70 atoms): 677 s on 16 vCPUs (AMD EPYC).", "RPBE points that relax a cluster, with the search for lower states (first steps chosen on PET-OMat-S v1.0.0, corrected to them), in the DFT code (70 atoms): 2,274 s on 16 vCPUs (Intel Xeon).", "PBEsol single points of a cluster lifted off its slab, with the search for lower states, in the DFT code, 2 runs (6 atoms): 64 to 193 s each on 8 vCPUs (AMD EPYC).", "r²SCAN+rVV10 points that relax a cluster, with the search for lower states (first steps chosen on PET-MAD-S v1.6.0, corrected to them), in the DFT code (70 atoms): 1,860 s on 16 vCPUs (AMD EPYC).", "RPBE points that relax a cluster, with the search for lower states (first steps chosen on PET-MAD-S v1.6.0, corrected to them), in the DFT code (70 atoms): 2,050 s on 16 vCPUs (AMD EPYC)."]}